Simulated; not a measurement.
{"formula": "SbB2O4F", "space_group": "P3_2", "property": "Bader charges", "method": {"name": "r²SCAN, with Bader's analysis of the density", "program": "our DFT code", "known_error": "In our tests on over 100 crystals, our DFT code's and VASP's mean charges of an element differed by 0.01 e in the median, and by about 0.3 e at most, in perchlorates, where our DFT code's match a calculation with all the electrons."}, "notes": ["Sites are numbered by element in the order of the structure's list, and are given only where an element's atoms differ by 0.05 e or more.", "A Bader charge is not an oxidation state: in a salt it's usually smaller, and in an alloy it also counts how the atoms share the space.", "Our own script averages the atoms' charges, and gives any maximum of the density on a bond between two like atoms of a non-metal or metalloid to those atoms.", "The values leave out spin–orbit coupling.", "The remaining notes are on the crystal's structure and ground state.", "The gap in r²SCAN is typically 20 to 30% too narrow, by our tests.", "With spin–orbit coupling a gap in r²SCAN is usually too narrow, so it needn't be nearer the real one than the gap without."], "structure": {"cell": {"a": 6.771, "c": 6.382}, "sites": [["Sb", "3a", 0.0338, 0.2754, 0], ["B", "3a", 0.0331, 0.3039, 0.4401], ["B", "3a", 0.5434, 0.3077, 0.993], ["O", "3a", 0.0711, 0.9003, 0.6349], ["O", "3a", 0.3132, 0.1435, 0.9247], ["O", "3a", 0.4546, 0.0521, 0.6129], ["O", "3a", 0.5547, 0.2884, 0.2202], ["F", "3a", 0.2252, 0.4737, 0.5441]], "relaxed_in": "r²SCAN", "starting_structure": "a guess, made by putting other elements into another crystal's structure, and relaxing or resizing it with learned potentials"}, "values": {"mean_charges_e": {"Sb": 2.11, "B": 2.45, "O": -1.53, "F": -0.87}, "charges_of_unlike_sites_e": {"O1": -1.42, "O2": -1.6, "O3": -1.54, "O4": -1.57}, "mean_basin_volumes_Å3": {"Sb": 17.5, "B": 1.1, "O": 12.5, "F": 14.9}}, "ground_state": {"method": "r²SCAN", "program": "our DFT code", "energy_above_hull_meV_per_atom": 8, "magnetic_order": "none"}, "run_times": {"this_property": ["Our DFT code, r²SCAN single point with Bader charges (24 atoms, 150 k-points): 20 s on 16 vCPUs (AMD EPYC)."]}}